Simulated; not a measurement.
{"series": "Adsorption of the compounds MMe3 on fluorinated anatase TiO₂(001), with 4.7 terminal F per nm²", "what_changes": "the central atom M", "about": "These values are gathered from the members' own records, and the series may have further members that aren't given here. A pair of members is compared in the methods that have both. The methods disagree on it if two put it in opposite orders, each by more than any stated margin, and it's otherwise too close to tell if one is within that margin. Signs are counted likewise. A percentage is null where the mean size is within the margin. Agreement between methods doesn't show that they're right.", "quantities": [{"quantity": "adsorption energy, in eV", "methods_and_checks": ["Plane-wave PAW DFT, with one adsorbate in a periodic slab's cell. A learned potential proposed the poses, r²SCAN+rVV10 relaxed the best, and the other functionals took its lowest structure, which they relaxed again on metals and left as it was elsewhere, so another form may be lower in them. Each value is for the lowest structure found in which the adsorbate stays whole, counted from the clean slab and the free adsorbate, and is negative for binding. A member that reacted in every start, or in effect in its lowest structure, is missing. Reactions weren't searched for and no barrier was calculated, so a member with no remark on a lower product may be only metastable too. Members can also differ in their cell, as each one's coverage shows, and unlike surfaces in their slab's thickness and in how fully they're ended."], "members": [{"member": "AlMe3", "note": "0.8 per nm²; C bonded to the surface's Ti at 2.29 Å; counted from the monomer, though its vapour can be largely dimers; the search also met a lower product of a reaction, at -3.07 eV in r²SCAN+rVV10; that product may have a partly filled band, so its energy may depend more than usual on the coverage; its class is unchecked against measurements; its own record has a doubt", "r²SCAN+rVV10": -1.48, "rev-vdW-DF2": -1.11, "RPBE-D3": -1.07, "HSE06-D3": -1.43, "ωB97M-V": -1.41}, {"member": "GaMe3", "note": "0.8 per nm²; C bonded to the surface's Ti at 2.35 Å; its class is unchecked against measurements", "r²SCAN+rVV10": -0.91, "rev-vdW-DF2": -0.56, "RPBE-D3": -0.52, "HSE06-D3": -0.82, "ωB97M-V": -0.82}, {"member": "InMe3", "note": "0.8 per nm²; C bonded to the surface's Ti at 2.15 Å, with 1 Ti–F bond of the slab opened; its class is unchecked against measurements", "r²SCAN+rVV10": -1.19, "rev-vdW-DF2": -0.85, "RPBE-D3": -0.73, "HSE06-D3": -1.04, "ωB97M-V": -1.08}], "agreement": {"margin": 0.05, "all methods": {"on_each_member's_sign": {"agree": 3, "disagree": 0}, "on_each_pair's_order": {"agree": 3, "disagree": 0}}, "rev-vdW-DF2 against r²SCAN+rVV10": {"on_each_member's_sign": {"agree": 3, "disagree": 0}, "on_each_pair's_order": {"agree": 3, "disagree": 0}, "mean_difference": 0.353, "mean_absolute_difference_as_percent_of_the_mean_size": 29.6, "mean_absolute_difference_in_changes_between_members_as_percent_of_their_mean_size": 5.3}, "RPBE-D3 against r²SCAN+rVV10": {"on_each_member's_sign": {"agree": 3, "disagree": 0}, "on_each_pair's_order": {"agree": 3, "disagree": 0}, "mean_difference": 0.42, "mean_absolute_difference_as_percent_of_the_mean_size": 35.2, "mean_absolute_difference_in_changes_between_members_as_percent_of_their_mean_size": 12.3}, "HSE06-D3 against r²SCAN+rVV10": {"on_each_member's_sign": {"agree": 3, "disagree": 0}, "on_each_pair's_order": {"agree": 3, "disagree": 0}, "mean_difference": 0.0967, "mean_absolute_difference_as_percent_of_the_mean_size": 8.1, "mean_absolute_difference_in_changes_between_members_as_percent_of_their_mean_size": 17.5}, "ωB97M-V against r²SCAN+rVV10": {"on_each_member's_sign": {"agree": 3, "disagree": 0}, "on_each_pair's_order": {"agree": 3, "disagree": 0}, "mean_difference": 0.09, "mean_absolute_difference_as_percent_of_the_mean_size": 7.5, "mean_absolute_difference_in_changes_between_members_as_percent_of_their_mean_size": 7.0}}}]}